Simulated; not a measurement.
{"formula": "Ca2Ru2O7", "space_group": "Ima2", "property": "surface energy and band edges", "of": {"face": "(0 1 1)", "terminations": ["2 O, with 2 O at 0.49 Å and 3 Ru at 1.16 Å beneath it as cut", "2 O, with O at 0.34 Å and Ca2Ru at 1.17 Å beneath it as cut"]}, "method": {"name": "r²SCAN on a slab", "program": "dft"}, "notes": ["The cut breaks 19.3 Ca–O (2.22 to 2.86 Å) and 5.8 Ru–O (1.89 to 1.92 Å) bonds per nm², for the two new faces together.", "The slab's two sides differ, so its energy and stress are their means, and any pair of numbers is in the order of the terminations.", "The slab is bare and stoichiometric. A learned potential (PET-OMat) chose its cut.", "The remaining notes are on the crystal's structure and ground state.", "r²SCAN can choose the wrong magnetic order, or give one to a crystal that really has none."], "caution": "Some of these results are doubtful; see the notes after them.", "structure": {"cell": {"a": 10.087, "b": 7.385, "c": 7.158}, "sites": [["Ca", "4a", 0, 0, 0], ["Ca", "4b", 0.25, 0.2316, 0.2523], ["Ru", "4a", 0, 0, 0.5037], ["Ru", "4b", 0.25, 0.7497, 0.7536], ["O", "4b", 0.25, 0.6631, 0.5013], ["O", "8c", 0.0949, 0.229, 0.5], ["O", "8c", 0.1173, 0.57, 0.2031], ["O", "8c", 0.1186, 0.5609, 0.7931]], "relaxed_in": "r²SCAN", "starting_structure": "a guess, made by putting other elements into another crystal's structure, and relaxing or resizing it with learned potentials", "slab": {"atoms": 132, "thickness_A": 15.4, "surface_cell": {"a": 10.09, "b": 10.28, "gamma": 90.0}}}, "values": {"mean_surface_energy_J_per_m2": null, "ionisation_energy_eV": null, "electron_affinity_eV": null}, "ground_state": {"method": "r²SCAN", "program": "dft", "energy_above_hull_meV_per_atom": 0, "magnetic_order": "antiferromagnetic"}, "notes_on_the_results": {"notes": ["As cut, the slab has an electric field inside, from a polar cut or from charge that passes between its sides, and it wasn't relaxed. Another termination of this face needn't have one. Such a field tilts a slab's levels, and makes its energy depend on its thickness. So its figures are unreliable, and none is given as a value.", "The remaining notes are on the crystal's structure and ground state.", "The crystal's relaxation began in space group Imma with 22 atoms in the primitive cell, and didn't keep that symmetry.", "Without a U, the gap in r²SCAN of a compound with moments on an open d shell can be several times too narrow.", "The ground state leaves out spin–orbit coupling, which is strong on Ru, and can change or remove the moments, and with them the order and any gap."], "on_the_method": {"known_error": "None applies, since it gives no value."}}, "run_times": {"this_property": ["The learned potential PET-OMat, first guess at the structure, which DFT may not use (44 atoms): 9 s on 4 vCPUs (Intel Xeon).", "The learned potential PET-OMat, screening and relaxations of candidate slabs, 5 runs: from 2.6 min (at most 96 atoms, 1 face) to 10 min (at most 200 atoms, 5 faces) on 16 vCPUs (AMD EPYC), summing to 30 min.", "r²SCAN single point, 21 runs (spin-polarised): from 34 s (44 atoms, 60 k-points) to 21 min (132 atoms, 9 k-points, cell with vacuum) on 16 vCPUs (AMD EPYC), summing to 1.8 h.", "r²SCAN single point, 7 runs (132 atoms, spin-polarised, cell with vacuum): from 7.1 min to 19 min (both of those: 40 k-points) on 32 vCPUs (AMD EPYC), summing to 98 min.", "r²SCAN relaxation in a fixed cell, 7 runs (spin-polarised, cell with vacuum): from 2.9 min (88 atoms, 12 k-points, 7 steps) to 16 min (132 atoms, 15 k-points, 7 steps) on 16 vCPUs (AMD EPYC), summing to 50 min.", "r²SCAN relaxation in a fixed cell (132 atoms, 18 k-points, spin-polarised, cell with vacuum, 15 steps): 16 min on 32 vCPUs (AMD EPYC).", "HSE06 single point with band energies (44 atoms, 18 k-points, bands at 6 k-points, spin-polarised): 1.7 min on 32 vCPUs (AMD EPYC).", "r²SCAN single point with band energies, 3 runs (spin-polarised): from 12 s (44 atoms, 18 k-points, bands at 1 k-point) to 8.2 min (132 atoms, 12 k-points, bands at 17 k-points, cell with vacuum) on 16 vCPUs (AMD EPYC), summing to 8.9 min.", "r²SCAN single point with band energies (132 atoms, 40 k-points, bands at 17 k-points, spin-polarised, cell with vacuum): 16 min on 32 vCPUs (AMD EPYC).", "HSE06 single point, 2 runs (88 atoms, 6 k-points, spin-polarised, cell with vacuum): 9.1 to 9.8 min each on 32 vCPUs (AMD EPYC).", "HSE06 single point (88 atoms, 6 k-points, spin-polarised, cell with vacuum): 13 min on 16 vCPUs (AMD EPYC).", "Together these used 137 vCPU-hours.", "These runs were for 8 cuts of its faces together."]}}